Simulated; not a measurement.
{"series": "Paramagnetic defects on a site of Ti in anatase TiO₂, at the charge 0", "what_changes": "what is there (a small v is a vacancy)", "about": "These values are gathered from the members' own records, and the series may have further members that aren't given here. A pair of members is compared in the methods that have both. The methods disagree on it if two put it in opposite orders, each by more than any stated margin, and it's otherwise too close to tell if one is within that margin. Signs are counted likewise. A percentage is null where the mean size is within the margin. Agreement between methods doesn't show that they're right.", "quantities": [{"quantity": "the principal hyperfine coupling of ¹⁷O, for the shell and along the axis where it's largest in HSE06, in MHz", "methods_and_checks": ["These are calculated by DFT in VASP, in HSE06, a dielectric-dependent PBE0, r²SCAN and PBEsol, all at HSE06's static structure, with no spin–orbit coupling. Even in the hybrids, a small isotropic part can be off by tens of per cent or more for that reason, as each record's tests on radicals show. Each cell has one k-point. For the same spin density a coupling goes as 1/S. Against measured couplings, HSE06's median error in size was 7% for nuclei other than transition-metal guests' own, which passed our check, and 39% for those, which missed it: d³ and d⁵ ions were too small, and the d⁷ and d⁸ ions of Co, Ni and Cu too large."], "members": [{"member": "Al_Ti, S = 1/2", "note": "perhaps not the lowest state", "HSE06": -309.0, "DD-PBE0": -291.0, "r²SCAN": -339.0, "PBEsol": -222.0}, {"member": "Bi_Ti, S = 1/2", "note": "never the lowest charge", "HSE06": -87.6, "DD-PBE0": -81.3, "r²SCAN": -82.3, "PBEsol": -67.3}, {"member": "Co_Ti, S = 1/2", "note": "perhaps not the lowest state", "HSE06": -69.3, "DD-PBE0": -73.4, "r²SCAN": -83.7, "PBEsol": -73.9}, {"member": "Cr_Ti, S = 1", "note": "a core term was replaced from the other methods", "HSE06": 21.4, "DD-PBE0": 18.9, "r²SCAN": 20.4, "PBEsol": 14.7}, {"member": "Cu_Ti, S = 3/2", "note": "the PAW file's error in its metal's a is large; perhaps not the lowest state", "HSE06": -109.0, "DD-PBE0": -101.0, "r²SCAN": -118.0, "PBEsol": -70.8}, {"member": "Fe_Ti, S = 2", "HSE06": -16.4, "DD-PBE0": -16.4, "r²SCAN": -18.0, "PBEsol": -15.5}, {"member": "Mn_Ti, S = 3/2", "HSE06": 7.16, "DD-PBE0": 6.32, "r²SCAN": 4.27, "PBEsol": 5.71}, {"member": "Sc_Ti, S = 1/2", "note": "perhaps not the lowest state", "HSE06": -307.0, "DD-PBE0": -290.0, "r²SCAN": -339.0, "PBEsol": -222.0}, {"member": "V_Ti, S = 1/2", "HSE06": 11.6, "DD-PBE0": 10.3, "r²SCAN": 13.0, "PBEsol": 6.81}, {"member": "Y_Ti, S = 1/2", "note": "perhaps not the lowest state", "HSE06": -310.0, "DD-PBE0": -294.0, "r²SCAN": -346.0, "PBEsol": -234.0}, {"member": "v_Ti, S = 1", "note": "perhaps not the lowest state", "HSE06": -88.2, "DD-PBE0": -78.0, "PBEsol": -59.0}]}, {"quantity": "the principal hyperfine coupling of ⁴⁷Ti, for the shell and along the axis where it's largest in HSE06, in MHz", "methods_and_checks": ["These are calculated by DFT in VASP, in HSE06, a dielectric-dependent PBE0, r²SCAN and PBEsol, all at HSE06's static structure, with no spin–orbit coupling. Even in the hybrids, a small isotropic part can be off by tens of per cent or more for that reason, as each record's tests on radicals show. Each cell has one k-point. For the same spin density a coupling goes as 1/S. Against measured couplings, HSE06's median error in size was 7% for nuclei other than transition-metal guests' own, which passed our check, and 39% for those, which missed it: d³ and d⁵ ions were too small, and the d⁷ and d⁸ ions of Co, Ni and Cu too large."], "members": [{"member": "Al_Ti, S = 1/2", "note": "perhaps not the lowest state", "HSE06": 3.62, "DD-PBE0": 3.3, "r²SCAN": 5.32, "PBEsol": 2.93}, {"member": "Bi_Ti, S = 1/2", "note": "never the lowest charge", "HSE06": 2.91, "DD-PBE0": 2.93, "r²SCAN": 3.09, "PBEsol": 2.95}, {"member": "Co_Ti, S = 1/2", "note": "perhaps not the lowest state", "HSE06": -3.59, "DD-PBE0": -3.54, "r²SCAN": -3.92, "PBEsol": -3.68}, {"member": "Cr_Ti, S = 1", "note": "a core term was replaced from the other methods", "HSE06": -3.72, "DD-PBE0": -3.84, "r²SCAN": -4.36, "PBEsol": -4.19}, {"member": "Cu_Ti, S = 3/2", "note": "the PAW file's error in its metal's a is large; perhaps not the lowest state", "HSE06": -2.07, "DD-PBE0": -2.1, "r²SCAN": -2.41, "PBEsol": -2.0}, {"member": "Fe_Ti, S = 2", "HSE06": -1.21, "DD-PBE0": -1.22, "r²SCAN": -1.34, "PBEsol": -1.28}, {"member": "Mn_Ti, S = 3/2", "HSE06": -1.85, "DD-PBE0": -1.9, "r²SCAN": -2.11, "PBEsol": -2.0}, {"member": "Sc_Ti, S = 1/2", "note": "perhaps not the lowest state", "HSE06": 3.24, "DD-PBE0": 2.96, "r²SCAN": 4.69, "PBEsol": 2.62}, {"member": "V_Ti, S = 1/2", "HSE06": -5.36, "DD-PBE0": -5.47, "r²SCAN": -5.63, "PBEsol": -3.97}, {"member": "Y_Ti, S = 1/2", "note": "perhaps not the lowest state", "HSE06": 3.0, "DD-PBE0": 2.76, "r²SCAN": 4.3, "PBEsol": 2.57}, {"member": "v_Ti, S = 1", "note": "perhaps not the lowest state", "HSE06": -0.85, "DD-PBE0": -0.9, "r²SCAN": -0.71, "PBEsol": -1.12}], "agreement": {"margin": 1.0, "all methods": {"on_each_member's_sign": {"agree": 10, "disagree": 0, "too_close_to_tell": 1}, "on_each_pair's_order": {"agree": 40, "disagree": 0, "too_close_to_tell": 15}}, "DD-PBE0 against HSE06": {"on_each_member's_sign": {"agree": 10, "disagree": 0, "too_close_to_tell": 1}, "on_each_pair's_order": {"agree": 43, "disagree": 0, "too_close_to_tell": 12}, "mean_difference": -0.104, "mean_absolute_difference_as_percent_of_the_mean_size": 4.1, "mean_absolute_difference_in_changes_between_members_as_percent_of_their_mean_size": 3.8}, "r²SCAN against HSE06": {"on_each_member's_sign": {"agree": 10, "disagree": 0, "too_close_to_tell": 1}, "on_each_pair's_order": {"agree": 43, "disagree": 0, "too_close_to_tell": 12}, "mean_difference": 0.255, "mean_absolute_difference_as_percent_of_the_mean_size": 21.5, "mean_absolute_difference_in_changes_between_members_as_percent_of_their_mean_size": 24.2}, "PBEsol against HSE06": {"on_each_member's_sign": {"agree": 10, "disagree": 0, "too_close_to_tell": 1}, "on_each_pair's_order": {"agree": 40, "disagree": 0, "too_close_to_tell": 15}, "mean_difference": -0.117, "mean_absolute_difference_as_percent_of_the_mean_size": 13.7, "mean_absolute_difference_in_changes_between_members_as_percent_of_their_mean_size": 15.1}}}]}